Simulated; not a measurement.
{"material": "P6₃/mmc AgAlO₂(10-10) on I4/mmm Ba₃In₂O₆(001)", "family": "junctions of semiconductors and insulators", "design": {"substrate": "Ba3In2O6", "film": "AgAlO2", "fit": 1}, "method": "One abrupt interface between two stoichiometric slabs in vacuum, at 0 K, with the film strained to the substrate. Indices are on the axes of each space group's standard setting. Each crystal was relaxed beforehand in r²SCAN+rVV10 in VASP. The learned potential PET-MAD ranked its faces and endings, and with D3 chose the arrangement, and but for magnetic metals and some other magnets set the film's thinning and inner displacements and each slab's far face, which DFT holds as they are. r²SCAN+rVV10 in our DFT code (PAW, 480 eV, dipole correction) relaxed up to 6 Å on each side of the interface, and the same atoms of each slab alone, for up to three pairs of endings. The values are those of the pair with the highest work of separation less the cost of its two cuts, which is the potential's less what the bare slabs gain in DFT. Band edges are those of the unstrained bulk crystals in HSE06, plus any spin–orbit shift from r²SCAN in VASP, lined up by the atoms' potentials in each slab's middle, and followed to the interface along any field there.", "check_against_measurements": {"summary": "The valence offsets were compared with published measurements on 103 pairs, whatever face was measured, and the conduction offsets on 40, many of them derived from measured gaps. They were 0.91 and 0.93 eV off (root mean square). Half of the valence offsets were within 0.38 eV, but 19 missed by over 1 eV, and the worst by 3.9 eV. Sorted afterwards, those with a face that is said to be made neutral by a partly filled plane, or with a warning of a field, did no better than predicting no change, and those with a gap of over 6 eV were about 1.2 eV off. The work and the dipole are unchecked. About a fifth of the library was added after this comparison: most of its magnets, ordered alloys and semimetals, every crystal of over 24 atoms, and those with Pr, Nd or a noble gas.", "properties": {"valence offset": {"bar": "missed, with a mean error in a change of 0.92 eV, against a bar of 0.35 and 1.76 for predicting no change", "least_change_taken_as_resolved": "0.95 eV"}, "conduction offset": {"bar": "missed, with a mean error in a change of 0.70 eV, against a bar of 0.35 and 1.42 for predicting no change", "least_change_taken_as_resolved": "0.95 eV"}}}, "known_limit": "Our DFT code often warns that a k-mesh, which is shifted off Γ, lacks the crystal's symmetry. For 107 bulk crystals with that warning, the HSE06 gaps were within 0.1 eV of VASP's. Its effect on the slabs is untested.", "warnings": ["Nothing tests how far the two crystals would react in time, or whether this interface could be grown. Other faces, endings or oxygen contents can give very different values."], "substrate": {"formula": "Ba3In2O6", "space_group": "I4/mmm", "lattice_lengths_A": [4.193, 4.193, 21.545], "face": "(001)", "cells_in_the_ending": 1, "outer_planes_before_relaxing": "O, Ba at 0.3 Å, In at 2.1 Å, O₂ at 2.5 Å", "on_the_relaxed_bare_face": "each element's outermost atom lies at a depth of 0.0 Å for O, 0.3 Å for Ba and 2.0 Å for In", "hse06_gap_eV": 2.12, "r2scan_rvv10_gap_without_spin_orbit_coupling_eV": 1.33, "spin_orbit_coupling_included": true, "bare_ionisation_energy_eV": 5.01, "bare_electron_affinity_eV": 2.89}, "film": {"formula": "AgAlO2", "space_group": "P6_3/mmc", "lattice_lengths_A": [2.869, 2.869, 12.224], "face": "(10-10)", "cells_in_the_ending": 1, "outer_planes_before_relaxing": "AgO₂, Al₂ at 0.8 Å, AgO₂ at 1.7 Å, AgO₂ at 2.5 Å", "on_the_relaxed_bare_face": "each element's outermost atom lies at a depth of 0.0 Å for Ag, 0.2 Å for O and 1.0 Å for Al", "note": "The lattice lengths are the unstrained crystal's, and the bare levels the strained film's.", "hse06_gap_eV": 2.88, "r2scan_rvv10_gap_without_spin_orbit_coupling_eV": 1.92, "spin_orbit_coupling_included": true, "bare_ionisation_energy_eV": 6.61, "bare_electron_affinity_eV": 3.73}, "fit": "2 cells of AgAlO₂(10-10) on 4 of Ba₃In₂O₆(001), with [1-210] along [1-10], in 70.3 Å² and 260 atoms; the film is strained by +3.3% and −3.0% in the plane and +0.0% along its normal", "values": {"valence_offset_eV": -0.74, "conduction_offset_eV": 0.02, "work_of_separation_J_per_m2": 0.52, "shortest_distance_across_A": 2.69, "interface_dipole_eV": 0.86, "alignment": "between types I and II, as the two conduction edges are nearly level"}, "standard_errors": {}, "definitions": {"valence_offset_eV": "The film's valence edge less the substrate's.", "conduction_offset_eV": "The film's conduction edge less the substrate's.", "work_of_separation_J_per_m2": "The energy to part the interface into two relaxed slabs, with the film still strained.", "shortest_distance_across_A": "The shortest distance between an atom of the substrate and one of the film.", "interface_dipole_eV": "How far joining raises the film's levels against the substrate's, from where a common vacuum level puts them."}, "search": ["the learned potential PET-MAD, with D3's dispersion, relaxed 32 placings, and has a work of separation of 0.53 J/m² for this one", "Ba₃In₂O₆ ends, before relaxing and in one cell of its face, in O, Ba at 0.3 Å, In at 2.1 Å, O₂ at 2.5 Å", "AgAlO₂ ends, before relaxing and in one cell of its face, in AgO₂, Al₂ at 0.8 Å, AgO₂ at 1.7 Å, AgO₂ at 2.5 Å"], "other_endings": [], "bonding": "shortest distance across 2.69 Å (Ag–O, the film's atom first); contacts within 1.17 times their covalent radii and 0.7 Å of both atoms' shortest: O–Ba 5.7 per nm² at 2.98–3.05 Å, Ag–Ba 5.7 per nm² at 3.19–3.25 Å, Al–Ba 2.8 per nm² at 3.87 Å", "structure": {"cell_A": [[4.193, 4.193, 0.0], [-8.385, 8.385, 0.0], [0.0, 0.0, 64.8]], "symbols": "O Ba In O O Ba O O In Ba O O Ba In O O Ba O O In Ba O O Ba In O O Ba O O In Ba O O Ba In O O Ba O O In Ba O O Ba In O O Ba O O In Ba O O Ba In O O Ba O O In Ba O O Ba In O O Ba O O In Ba O O Ba In O O Ba O O In Ba O O Ba In O O Ba O O In Ba O O Ba In O O Ba O O In Ba O O Ba In O O Ba O O In Ba O O Ba In O O Ba O O In Ba O Ag O O Al Al Ag O O Ag O O Al Al Ag O O Ag O O Al Al Ag O O Ag O O Al Al Ag O O Ag O O Al Al Ag O O Ag O O Al Al Ag O O Ag O O Al Al Ag O O Ag O O Al Al Ag O O Ag O O Al Al Ag O O Ag O O Al Al Ag O O Ag O O Al Al Ag O O Ag O O Al Al Ag O O Ag O O Al Al Ag O O Ag O O Al Al Ag O O Ag O O Al Al Ag O O Ag O O Al Al Ag O O", "substrate_atoms": 132, "positions_from_the_learned_potential_A": [[-2.1, 6.29, 6.58], [0.0, 8.38, 6.9], [-2.1, 6.29, 8.64], [-2.1, 4.19, 9.04], [-4.19, 6.29, 9.03], [-0.0, 8.38, 10.85], [-2.1, 4.19, 12.66], [-4.19, 6.29, 12.66], [-2.1, 6.29, 13.05], [-4.19, 4.19, 14.8], [-2.1, 6.29, 15.14], [-4.19, 4.19, 17.34], [-2.1, 6.29, 17.68], [-0.0, 8.39, 19.43], [-4.19, 6.29, 19.82], [-2.1, 4.19, 19.82], [-2.1, 6.29, 21.63], [-4.19, 6.29, 23.43], [-2.1, 4.19, 23.43], [-4.19, 4.19, 23.83], [-2.1, 6.29, 25.57], [-0.0, 8.39, 25.91], [-2.1, 6.29, 28.12], [-4.19, 4.19, 28.45], [-2.1, 6.29, 30.2], [-2.1, 4.19, 30.59], [-4.19, 6.29, 30.59], [-4.2, 4.2, 32.41], [-2.09, 4.2, 33.99], [-4.18, 6.31, 34.39], [-2.03, 6.22, 34.64], [-0.11, 8.46, 36.4], [-1.71, 5.98, 36.65], [-6.29, 6.29, 6.58], [-4.19, 8.38, 6.9], [-6.29, 6.29, 8.64], [-2.1, 8.39, 9.04], [-4.19, 10.48, 9.03], [-4.19, 8.38, 10.85], [-2.1, 8.39, 12.66], [-4.19, 10.48, 12.66], [-6.29, 6.29, 13.05], [-4.19, 8.39, 14.8], [-2.1, 10.48, 15.14], [-4.19, 8.39, 17.34], [-2.1, 10.48, 17.68], [-4.19, 8.39, 19.43], [-4.19, 10.48, 19.82], [-2.1, 8.39, 19.82], [-2.1, 10.48, 21.63], [-4.19, 10.48, 23.43], [-2.1, 8.39, 23.43], [-4.19, 8.39, 23.83], [-2.1, 10.48, 25.57], [-4.19, 8.39, 25.91], [-6.29, 6.29, 28.12], [-4.19, 8.39, 28.45], [-2.1, 10.48, 30.2], [-2.1, 8.39, 30.59], [-4.19, 10.48, 30.59], [-4.18, 8.37, 32.43], [-2.12, 8.37, 34.37], [-4.19, 10.48, 34.14], [-2.11, 10.49, 34.65], [-4.23, 8.41, 36.39], [-2.3, 10.65, 36.71], [2.09, 2.1, 6.58], [-4.19, 12.58, 6.9], [2.1, 2.1, 8.64], [-6.29, 8.39, 9.04], [-0.0, 2.1, 9.03], [-4.19, 12.58, 10.85], [-6.29, 8.39, 12.66], [0.0, 2.1, 12.66], [2.1, 2.1, 13.05], [0.0, 0.0, 14.8], [2.1, 2.1, 15.14], [-8.39, 8.39, 17.34], [2.1, 2.1, 17.68], [4.19, 4.19, 19.43], [0.0, 2.1, 19.82], [-6.29, 8.39, 19.82], [2.1, 2.1, 21.63], [0.0, 2.1, 23.43], [-6.29, 8.39, 23.43], [-8.39, 8.39, 23.83], [2.1, 2.1, 25.57], [4.19, 4.19, 25.91], [2.1, 2.1, 28.12], [0.0, 0.0, 28.45], [2.1, 2.1, 30.2], [-6.29, 8.39, 30.59], [0.0, 2.1, 30.59], [-0.01, 0.01, 32.43], [-6.29, 8.38, 34.17], [-0.01, 2.08, 34.39], [-6.28, 10.47, 34.65], [-4.19, 12.49, 36.41], [-6.03, 10.35, 36.71], [-2.1, 2.1, 6.58], [0.0, 4.19, 6.9], [-2.1, 2.1, 8.64], [2.1, 4.19, 9.04], [-0.0, 6.29, 9.03], [-0.0, 4.19, 10.85], [2.1, 4.19, 12.66], [0.0, 6.29, 12.66], [-2.1, 2.1, 13.05], [0.0, 4.19, 14.8], [2.1, 6.29, 15.14], [0.0, 4.19, 17.34], [2.1, 6.29, 17.68], [-0.0, 4.19, 19.43], [0.0, 6.29, 19.82], [2.1, 4.19, 19.82], [2.1, 6.29, 21.63], [0.0, 6.29, 23.43], [2.1, 4.19, 23.43], [0.0, 4.19, 23.83], [2.1, 6.29, 25.57], [-0.0, 4.19, 25.91], [-2.1, 2.1, 28.12], [0.0, 4.19, 28.45], [2.1, 6.29, 30.2], [2.1, 4.19, 30.59], [0.0, 6.29, 30.59], [0.01, 4.19, 32.41], [2.12, 4.21, 34.39], [0.0, 6.29, 34.0], [-2.16, 2.17, 34.64], [0.09, 4.1, 36.4], [-2.42, 2.48, 36.66], [-7.28, 7.4, 58.22], [-0.37, 0.48, 58.04], [-5.81, 5.92, 58.04], [0.19, 2.01, 57.19], [-4.28, 6.49, 57.19], [-0.99, 5.3, 56.45], [0.46, 3.84, 56.45], [-2.45, 6.76, 56.45], [-6.23, 8.44, 55.6], [0.7, 1.5, 55.5], [-4.79, 7.0, 55.51], [-1.01, 1.12, 54.73], [-5.17, 5.28, 54.73], [-2.04, 4.25, 53.93], [-0.6, 2.81, 53.91], [-3.48, 5.69, 53.91], [-7.28, 7.4, 53.1], [-0.35, 0.46, 53.08], [-5.83, 5.94, 53.08], [0.05, 2.15, 52.26], [-4.14, 6.35, 52.26], [-0.99, 5.3, 51.42], [0.46, 3.85, 51.43], [-2.44, 6.75, 51.43], [-6.24, 8.44, 50.61], [0.7, 1.51, 50.6], [-4.78, 6.99, 50.61], [-0.99, 1.1, 49.77], [-5.18, 5.3, 49.77], [-2.04, 4.25, 48.94], [-0.59, 2.8, 48.94], [-3.49, 5.7, 48.94], [-7.28, 7.39, 48.12], [-0.35, 0.46, 48.12], [-5.83, 5.95, 48.12], [0.05, 2.15, 47.29], [-4.14, 6.35, 47.29], [-0.99, 5.3, 46.45], [0.46, 3.85, 46.46], [-2.44, 6.75, 46.46], [-6.24, 8.44, 45.64], [0.7, 1.51, 45.64], [-4.78, 6.99, 45.64], [-0.99, 1.1, 44.81], [-5.18, 5.3, 44.81], [-2.04, 4.25, 43.96], [-0.59, 2.8, 43.97], [-3.49, 5.7, 43.98], [-7.28, 7.4, 43.13], [-0.35, 0.45, 43.15], [-5.84, 5.95, 43.15], [0.07, 2.13, 42.34], [-4.16, 6.36, 42.34], [-0.98, 5.29, 41.44], [0.46, 3.85, 41.54], [-2.43, 6.73, 41.54], [-6.23, 8.45, 40.59], [0.69, 1.5, 40.63], [-4.78, 7.0, 40.64], [-1.14, 1.25, 39.88], [-5.11, 5.22, 39.89], [-2.06, 4.26, 38.8], [-0.5, 2.74, 38.98], [-3.6, 5.77, 38.97], [-5.19, 9.49, 58.22], [1.72, 2.58, 58.04], [-3.71, 8.02, 58.04], [2.29, 4.11, 57.19], [-2.18, 8.59, 57.19], [-3.09, 3.21, 56.45], [-1.63, 1.74, 56.45], [-4.55, 4.66, 56.45], [-4.14, 10.54, 55.6], [2.8, 3.6, 55.5], [-2.69, 9.1, 55.51], [1.08, 3.22, 54.73], [-3.07, 7.38, 54.73], [0.06, 6.35, 53.93], [1.5, 4.9, 53.91], [-1.39, 7.79, 53.91], [-5.18, 9.49, 53.1], [1.74, 2.56, 53.08], [-3.73, 8.04, 53.08], [2.15, 4.25, 52.26], [-2.04, 8.44, 52.26], [-3.09, 3.2, 51.42], [-1.64, 1.75, 51.43], [-4.54, 4.65, 51.43], [-4.14, 10.54, 50.61], [2.8, 3.6, 50.6], [-2.69, 9.09, 50.61], [1.1, 3.2, 49.77], [-3.09, 7.4, 49.77], [0.05, 6.34, 48.94], [1.5, 4.9, 48.94], [-1.39, 7.8, 48.94], [-5.19, 9.49, 48.12], [1.75, 2.55, 48.12], [-3.73, 8.04, 48.12], [2.15, 4.25, 47.29], [-2.04, 8.44, 47.29], [-3.09, 3.2, 46.45], [-1.64, 1.75, 46.46], [-4.54, 4.65, 46.46], [-4.14, 10.54, 45.64], [2.8, 3.6, 45.64], [-2.69, 9.09, 45.64], [1.1, 3.2, 44.81], [-3.09, 7.4, 44.81], [0.06, 6.35, 43.96], [1.51, 4.89, 43.97], [-1.4, 7.8, 43.98], [-5.18, 9.49, 43.13], [1.76, 2.55, 43.15], [-3.74, 8.04, 43.15], [2.17, 4.23, 42.34], [-2.06, 8.46, 42.34], [-3.1, 3.21, 41.44], [-1.66, 1.77, 41.54], [-4.54, 4.65, 41.54], [-4.14, 10.54, 40.59], [2.8, 3.61, 40.64], [-2.69, 9.08, 40.63], [1.02, 3.27, 39.89], [-2.95, 7.25, 39.88], [0.06, 6.33, 38.81], [1.57, 4.78, 38.97], [-1.45, 7.88, 38.98]], "relaxed_positions_A": [[-2.1, 6.29, 6.58], [0.0, 8.38, 6.9], [-2.1, 6.29, 8.64], [-2.1, 4.19, 9.04], [-4.19, 6.29, 9.03], [-0.0, 8.38, 10.85], [-2.1, 4.19, 12.66], [-4.19, 6.29, 12.66], [-2.1, 6.29, 13.05], [-4.19, 4.19, 14.8], [-2.1, 6.29, 15.14], [-4.19, 4.19, 17.34], [-2.1, 6.29, 17.68], [0.0, 8.39, 19.43], [-4.19, 6.29, 19.82], [-2.1, 4.19, 19.82], [-2.1, 6.29, 21.63], [-4.19, 6.29, 23.43], [-2.1, 4.19, 23.43], [-4.19, 4.19, 23.83], [-2.1, 6.29, 25.57], [0.0, 8.39, 25.91], [-2.1, 6.29, 28.12], [-4.19, 4.19, 28.45], [-2.1, 6.29, 30.2], [-2.1, 4.19, 30.59], [-4.19, 6.29, 30.59], [-4.2, 4.2, 32.39], [-2.09, 4.2, 34.01], [-4.18, 6.31, 34.39], [-2.03, 6.22, 34.64], [-0.11, 8.48, 36.35], [-1.71, 5.96, 36.65], [-6.29, 6.29, 6.58], [-4.19, 8.38, 6.9], [-6.29, 6.29, 8.64], [-2.1, 8.39, 9.04], [-4.19, 10.48, 9.03], [-4.19, 8.38, 10.85], [-2.1, 8.39, 12.66], [-4.19, 10.48, 12.66], [-6.29, 6.29, 13.05], [-4.19, 8.39, 14.8], [-2.1, 10.48, 15.14], [-4.19, 8.39, 17.34], [-2.1, 10.48, 17.68], [-4.19, 8.39, 19.43], [-4.19, 10.48, 19.82], [-2.1, 8.39, 19.82], [-2.1, 10.48, 21.63], [-4.19, 10.48, 23.43], [-2.1, 8.39, 23.43], [-4.19, 8.39, 23.83], [-2.1, 10.48, 25.57], [-4.19, 8.39, 25.91], [-6.29, 6.29, 28.12], [-4.19, 8.39, 28.45], [-2.1, 10.48, 30.2], [-2.1, 8.39, 30.59], [-4.19, 10.48, 30.59], [-4.18, 8.37, 32.41], [-2.12, 8.37, 34.37], [-4.19, 10.48, 34.16], [-2.11, 10.5, 34.63], [-4.24, 8.43, 36.37], [-2.29, 10.65, 36.7], [2.09, 2.1, 6.58], [-4.19, 12.58, 6.9], [2.1, 2.1, 8.64], [-6.29, 8.39, 9.04], [-0.0, 2.1, 9.03], [-4.19, 12.58, 10.85], [-6.29, 8.39, 12.66], [0.0, 2.1, 12.66], [2.1, 2.1, 13.05], [0.0, 0.0, 14.8], [2.1, 2.1, 15.14], [-8.39, 8.39, 17.34], [2.1, 2.1, 17.68], [4.19, 4.19, 19.43], [0.0, 2.1, 19.82], [-6.29, 8.39, 19.82], [2.1, 2.1, 21.63], [0.0, 2.1, 23.43], [-6.29, 8.39, 23.43], [-8.39, 8.39, 23.83], [2.1, 2.1, 25.57], [4.19, 4.19, 25.91], [2.1, 2.1, 28.12], [0.0, 0.0, 28.45], [2.1, 2.1, 30.2], [-6.29, 8.39, 30.59], [0.0, 2.1, 30.59], [-0.01, 0.02, 32.41], [-6.29, 8.38, 34.17], [-0.01, 2.08, 34.38], [-6.28, 10.47, 34.63], [-4.17, 12.51, 36.38], [-6.08, 10.33, 36.7], [-2.1, 2.1, 6.58], [0.0, 4.19, 6.9], [-2.1, 2.1, 8.64], [2.1, 4.19, 9.04], [-0.0, 6.29, 9.03], [-0.0, 4.19, 10.85], [2.1, 4.19, 12.66], [0.0, 6.29, 12.66], [-2.1, 2.1, 13.05], [0.0, 4.19, 14.8], [2.1, 6.29, 15.14], [0.0, 4.19, 17.34], [2.1, 6.29, 17.68], [0.0, 4.19, 19.43], [0.0, 6.29, 19.82], [2.1, 4.19, 19.82], [2.1, 6.29, 21.63], [0.0, 6.29, 23.43], [2.1, 4.19, 23.43], [0.0, 4.19, 23.83], [2.1, 6.29, 25.57], [0.0, 4.19, 25.91], [-2.1, 2.1, 28.12], [0.0, 4.19, 28.45], [2.1, 6.29, 30.2], [2.1, 4.19, 30.59], [0.0, 6.29, 30.59], [0.01, 4.19, 32.39], [2.12, 4.21, 34.38], [0.01, 6.29, 34.01], [-2.16, 2.17, 34.64], [0.09, 4.09, 36.35], [-2.43, 2.49, 36.66], [-7.29, 7.39, 58.17], [-0.38, 0.48, 57.99], [-5.81, 5.92, 57.99], [0.19, 2.01, 57.14], [-4.28, 6.49, 57.14], [-1.0, 5.3, 56.39], [0.46, 3.84, 56.39], [-2.46, 6.75, 56.4], [-6.24, 8.44, 55.55], [0.7, 1.5, 55.45], [-4.79, 7.0, 55.45], [-1.02, 1.12, 54.68], [-5.17, 5.28, 54.68], [-2.04, 4.25, 53.88], [-0.6, 2.8, 53.85], [-3.49, 5.69, 53.86], [-7.28, 7.39, 53.05], [-0.36, 0.46, 53.03], [-5.83, 5.94, 53.03], [0.05, 2.15, 52.2], [-4.14, 6.34, 52.21], [-1.0, 5.29, 51.37], [0.45, 3.84, 51.37], [-2.44, 6.75, 51.37], [-6.24, 8.44, 50.56], [0.7, 1.5, 50.55], [-4.79, 6.99, 50.55], [-1.0, 1.1, 49.72], [-5.19, 5.3, 49.72], [-2.05, 4.24, 48.88], [-0.6, 2.79, 48.89], [-3.49, 5.7, 48.89], [-7.29, 7.39, 48.07], [-0.35, 0.45, 48.07], [-5.84, 5.94, 48.07], [0.05, 2.15, 47.24], [-4.14, 6.34, 47.24], [-1.0, 5.29, 46.4], [0.45, 3.84, 46.4], [-2.44, 6.75, 46.41], [-6.24, 8.44, 45.59], [0.7, 1.5, 45.58], [-4.79, 6.99, 45.59], [-1.0, 1.1, 44.75], [-5.19, 5.3, 44.75], [-2.05, 4.25, 43.88], [-0.59, 2.79, 43.92], [-3.5, 5.7, 43.93], [-7.29, 7.39, 43.08], [-0.35, 0.45, 43.1], [-5.84, 5.95, 43.1], [0.07, 2.13, 42.28], [-4.16, 6.36, 42.28], [-0.98, 5.28, 41.34], [0.46, 3.84, 41.48], [-2.43, 6.73, 41.49], [-6.24, 8.44, 40.54], [0.7, 1.49, 40.58], [-4.79, 7.01, 40.6], [-1.14, 1.25, 39.82], [-5.11, 5.22, 39.83], [-2.06, 4.26, 38.71], [-0.5, 2.75, 38.94], [-3.61, 5.77, 38.93], [-5.19, 9.49, 58.17], [1.72, 2.57, 57.99], [-3.72, 8.02, 57.99], [2.28, 4.1, 57.14], [-2.19, 8.58, 57.14], [-3.09, 3.2, 56.39], [-1.64, 1.74, 56.39], [-4.55, 4.66, 56.4], [-4.14, 10.54, 55.55], [2.8, 3.59, 55.45], [-2.7, 9.09, 55.45], [1.08, 3.21, 54.68], [-3.08, 7.38, 54.68], [0.05, 6.34, 53.88], [1.49, 4.9, 53.85], [-1.39, 7.78, 53.86], [-5.19, 9.49, 53.05], [1.74, 2.55, 53.03], [-3.73, 8.03, 53.03], [2.15, 4.24, 52.2], [-2.04, 8.44, 52.21], [-3.09, 3.2, 51.37], [-1.64, 1.75, 51.37], [-4.54, 4.65, 51.37], [-4.14, 10.53, 50.56], [2.8, 3.6, 50.55], [-2.69, 9.09, 50.55], [1.1, 3.2, 49.72], [-3.09, 7.39, 49.72], [0.05, 6.34, 48.88], [1.5, 4.89, 48.89], [-1.4, 7.8, 48.89], [-5.19, 9.48, 48.07], [1.75, 2.55, 48.07], [-3.74, 8.04, 48.07], [2.15, 4.24, 47.24], [-2.04, 8.44, 47.24], [-3.09, 3.2, 46.4], [-1.64, 1.75, 46.4], [-4.54, 4.65, 46.41], [-4.14, 10.53, 45.59], [2.8, 3.6, 45.58], [-2.69, 9.09, 45.59], [1.1, 3.2, 44.75], [-3.09, 7.39, 44.75], [0.05, 6.34, 43.88], [1.5, 4.89, 43.92], [-1.4, 7.8, 43.93], [-5.19, 9.48, 43.08], [1.75, 2.54, 43.1], [-3.74, 8.04, 43.1], [2.16, 4.23, 42.28], [-2.06, 8.45, 42.28], [-3.1, 3.21, 41.34], [-1.66, 1.76, 41.48], [-4.55, 4.65, 41.48], [-4.14, 10.53, 40.54], [2.81, 3.59, 40.59], [-2.7, 9.08, 40.59], [1.02, 3.27, 39.83], [-2.94, 7.24, 39.82], [0.07, 6.33, 38.71], [1.58, 4.78, 38.93], [-1.45, 7.88, 38.95]], "largest_force_eV_per_A": 0.063}, "notes_on_the_results": {"warnings": ["In the slab of AgAlO₂, the elements' potentials have shifted from the bulk's by amounts that differ by 0.30 eV, and their mean places its edges."]}, "run_times": ["structure search with the learned potential PET-MAD and D3 (260 atoms): 801 s on 16 vCPUs (AMD EPYC).", "r²SCAN+rVV10 potentials and edges of a bulk crystal in our DFT code, 2 runs (8 to 11 atoms): 3 to 12 s each on 16 vCPUs (AMD EPYC).", "HSE06 band edges of a bulk crystal in our DFT code, 2 runs (8 to 11 atoms): 8 s each on 16 vCPUs (AMD EPYC).", "r²SCAN+rVV10 relaxation of a slab in our DFT code, 3 runs (128 to 260 atoms): 142 to 2,721 s each on 16 vCPUs (Intel Xeon).", "r²SCAN+rVV10 single point of a slab in our DFT code, 3 runs (128 to 260 atoms): 77 to 676 s each on 16 vCPUs (Intel Xeon)."]}